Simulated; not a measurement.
{"film": "amorphous In–Ga oxide (In:Ga = 1:5)", "defect": "one added O", "series": "Added O atoms in amorphous In–Ga oxide (In:Ga = 1:5), from site to site", "method": "Plane-wave PAW DFT in our DFT code, at the one k-point (¼, ¼, ¼) and at the film's own fixed lattice. r²SCAN found the structures, with the middle of a smooth cutoff at 330 eV in the searches and then at 540 eV. HSE06, DD-PBE0 and HISS are single points at those structures, at 510 eV. DD-PBE0 has 1/ε∞ = 0.298 of exact exchange, by the film's calculated ε∞, and HISS is a double range-separated hybrid. An even number of electrons was relaxed without spin, and then tested for a lower magnetic state in r²SCAN, but in the hybrids only at a peroxide's saddles with a narrow gap. \"HSE06, relaxed\" is no single point, but has each structure converged again in HSE06. At each charge DFT relaxed starting structures about the site. Where a first round of those gave a form of the wanted sort, with an even number of electrons, a learned potential proposed more. The lowest form of that sort was taken, which needn't be the lowest in the cell. Where hops were searched, it then settled, step by step, into any lower minimum that it reaches with its charge kept, either over less than 0.2 eV or, if that minimum is no hop away, by a way no higher than its lowest hop. The film wasn't annealed about it. At −2 the added O is an oxide ion like the rest, and is taken to be the one that is left over when all O are matched to the perfect film's sites by the least movement. At 0 two O are bonded, as a peroxide. The first starts lay within about 3.5 Å of the chosen O, and were followed wherever they relaxed to. The charge −1, which has one hole within 4.2 Å of the added O, was searched from their forms. A single hole counts as trapped if two atoms have at least 0.45 of its spin in r²SCAN, by Hirshfeld's moments. r²SCAN tends to spread a hole, and to distort the film too little about it. It may find none where a hybrid would, and the hybrids' single points may bind one too weakly. That, or a missed form, would make the correlation energy U too low. So a hole was also relaxed in HSE06 directly, with the metals pushed back from one O near the defect, and the spin set there. It began from r²SCAN's lowest minimum, or from the form with no hole, and r²SCAN's starts may include its result. In \"HSE06, relaxed\", levels and comparisons between sites take the lower of the two forms, unless that hole went over 4.2 Å away. Where it's over 0.1 eV the lower, those comparisons leave out the other methods' values that involve this charge, as a film's means always do. They leave out those values in every method where HSE06's hole didn't stay at the defect, and r²SCAN's lies over 0.2 eV above one that spread or went elsewhere. A hop moves the defect by over 1.5 Å, or changes which anions are bonded to each other. It keeps its charge all the way, and in r²SCAN has a barrier back of at least 0.15 eV. Ways on which the charge leaves for a band weren't aimed at, and don't count. An oxide ion often moves by pushing on the next, so any O within 3 Å of it may make that move. But where the spare's own place moves no more than 1.5 Å, it's called a rearrangement, and isn't ranked among the ion's hops. A peroxide's paths were searched without spin, so a lower one on which its two holes part would be missed. A hop's barrier is r²SCAN's highest saddle over the start, with no zero-point energy or correction for images. Where it has several, those within 0.1 eV of that one were tested too, and some lower ones, as where its prefactor is large. So was every saddle at which a peroxide's bond is over 1.6 Å long, or shared with a third O, as the hybrids raise those. Its rate adds the waiting time over any of them that lengthens the wait by a quarter or more in some method. An untested one may still be the slowest. A rate is along that one way, and counts no time in any minimum but the start. A hop's end may fall further. A single hop may be undone, so these aren't the activation energies of diffusion. Climbing-image nudged elastic bands (NEBs) ran towards the likeliest neighbouring minima. A saddle was sought at each hump, and any that converged was relaxed down both sides, until saddles, or NEBs with no hump, joined the two ends, or a few rounds had run. The lowest hops found are given, with each sort of end in turn. Rates are from harmonic transition-state theory with quantum modes and no thermal expansion, times Skodje and Truhlar's tunnelling factor for a parabolic barrier. A prefactor is one saddle's rate divided by exp(−barrier/kT), so it includes the zero-point energy, which the barrier leaves out. Every method's rate has r²SCAN's prefactor, in which any other mode within 15 cm⁻¹ of zero counts as 15. The modes are the whole cell's, at the lower cutoff. Structures and charges are r²SCAN's. A way that was still unjoined after a few rounds of NEBs was dropped, unless those put it under every joined hop, in which case more were run. In, Ga and Zn count as bonded to O, F or N within 2.65, 2.35 and 2.5 Å, and to Cl within 0.35 more. Two anions are bonded within 2.1 Å, or 2.3 with Cl. A metal's count of O leaves out an added O₂. Its bond to O is broken or made if it passes that length by 0.15 Å on both sides.", "film's_making": "The film is modelled by 8 cubic, periodic and stoichiometric cells of 180 atoms, with no surface and no hydrogen of their own. A learned potential cooled each from a melt, at 10 K/ps from 1,900 to 700 K, at no pressure. r²SCAN relaxed the cells to zero pressure, though a cube keeps a shear stress of about 1 GPa, and aged them: it put a vacancy (neutral, and +2) or a proton at each O, or a hydride beside each metal atom, relaxed, undid that and relaxed again, and kept any form that was over 0.04 eV lower with no O–O or metal–metal bond. A wider search can still find lower ones. A sputtered or ALD film isn't made so, and its structure may differ.", "known_errors": "At 14 sites of seven such defects in two compositions, r²SCAN's search was repeated with about twice the starts and paths. Two, of F and Cl in an O's place, found lower starts and hadn't ended. Of the others' 14 lowest barriers, eight stayed within 0.05 eV, and six fell, by 3 to 23%, so a lower hop is often missed. Converged again in cells four times as large, in r²SCAN at the lower cutoff, 13 barriers moved by 0.06 eV (root mean square; 4% of their mean), and one of them by about 20%. Another, which moves 26 atoms, didn't converge there. At the same structures, 94 r²SCAN barriers, none of them O₂'s, differed in VASP by 0.05 eV (root mean square; 4% of their mean), and the oxide ion's by 9%. Against the RPA at the same structures, 131 barriers of F, Cl, N₂ and the oxide ion differed by 8% in r²SCAN, 4% in HSE06, 5% in DD-PBE0 and 14% in HISS (root mean squares, over their mean of 1.3 eV). But 31 of a peroxide were on average 5% under the RPA's in r²SCAN, and 28% over it in HSE06, 33% in DD-PBE0 and 55% in HISS. These defects' prefactors weren't tested, and nor was the harmonic approximation.", "lab_check": "We know of no measured barrier or rate that is surely this defect's, so these values are unchecked.", "cell": {"atoms": "In12 Ga60 O108", "side_Å": 13.06, "film's_density_g/cm³": 5.5}, "site": "cell 4, site 73, an O that was chosen at random, apart from its cell's others", "charges": [{"charge": "−2", "start": {"it_is": "an oxide ion", "its_anions": [{"atom": "O", "its_metals_(and_how_many_O_each_has)": "Ga at 1.86 Å (4 O), Ga at 1.92 Å (5 O), Ga at 2.02 Å (5 O)", "Bader_charge_e": -1.32}]}, "other_charges'_lowest_forms,_with_electrons_at_the_conduction_edge": {"0": {"away_Å": 3.4, "over_this_start,_with_that_move_but_no_barrier_eV": {"r²SCAN": 3.17, "HSE06": 3.59, "DD-PBE0": 4.61, "HISS": 4.46, "HSE06, relaxed": 3.64}}, "−1": {"away_Å": 0.1, "over_this_start,_with_that_move_but_no_barrier_eV": {"r²SCAN": 1.83, "HSE06": 2.22, "DD-PBE0": 2.72, "HISS": 2.64, "HSE06, relaxed": 2.22}}}, "search": "22 relaxations at neighbouring places, 14 NEBs and 9 saddles, some of which may be the same", "hops": [{"hop": "the spare oxide ion moves on", "the_spare's_place_moves,_whichever_O_takes_it,_by_Å": 5.73, "saddles_on_the_way": 1, "film's_change": {"furthest_move": "O by 1.55 Å", "move_over_0.5_Å": "13 O and 2 Ga", "bonds_broken": "1 In–O and 7 Ga–O", "bonds_made": "1 In–O and 8 Ga–O"}, "saddle": {"its_unstable_mode_moves_most": "O", "moving_O's_metals": "Ga at 1.88 Å (5 O), Ga at 1.89 Å (5 O)", "atoms_within_3.5_Å_of_the_moving_O_xyz": "O 0.00 0.00 0.00; Ga -0.37 0.56 1.76; Ga -0.58 0.81 -1.61; Ga 2.25 0.70 -0.56; Ga -1.63 -1.89 -0.30; O 1.03 2.03 -1.18; O -1.67 -0.80 -1.85; O -0.05 -2.73 0.40; O 1.40 0.32 2.50; O -0.07 2.47 1.48; O -0.81 -1.12 2.78; O -2.91 -0.85 0.75; O 2.99 -0.93 0.04; O -2.11 2.01 -1.60; Ga 0.72 3.26 0.11; O 0.27 0.67 -3.27; In 2.00 -2.71 0.43; O -2.06 1.42 2.41", "imaginary_wavenumber_cm⁻¹": 145}, "end": {"it_is": "an oxide ion", "its_anions": [{"atom": "O", "its_metals_(and_how_many_O_each_has)": "Ga at 1.85 Å (4 O), Ga at 1.89 Å (4 O), Ga at 1.98 Å (6 O)", "Bader_charge_e": -1.32}]}, "end_over_the_start_eV": {"r²SCAN": 1.04, "HSE06": 1.14, "DD-PBE0": 1.2, "HISS": 1.33, "HSE06, relaxed": 1.14}, "barrier_eV": {"r²SCAN": 1.39, "HSE06": 1.53, "DD-PBE0": 1.62, "HISS": 1.83, "HSE06, relaxed": 1.54}, "barrier's_range_across_methods": {"eV": 0.43, "percent_of_their_mean": 27}, "zero-point_change_eV": -0.1, "rates": {"100 °C": {"prefactor_THz": 250.0, "log10_of_the_rate_per_second": {"r²SCAN": -4.4, "HSE06": -6.2, "DD-PBE0": -7.5, "HISS": -10.3, "HSE06, relaxed": -6.3}, "range_in_decades": 5.9}, "250 °C": {"prefactor_THz": 170.0, "log10_of_the_rate_per_second": {"r²SCAN": 0.8, "HSE06": -0.5, "DD-PBE0": -1.4, "HISS": -3.4, "HSE06, relaxed": -0.6}, "range_in_decades": 4.2}, "400 °C": {"prefactor_THz": 140.0, "log10_of_the_rate_per_second": {"r²SCAN": 3.7, "HSE06": 2.7, "DD-PBE0": 2.0, "HISS": 0.5, "HSE06, relaxed": 2.7}, "range_in_decades": 3.2}}, "notes": ["Much of the cell rearranges on the way, so its barrier and prefactor may depend strongly on the cell's size."]}, {"hop": "the spare oxide ion moves on", "the_spare's_place_moves,_whichever_O_takes_it,_by_Å": 4.39, "saddles_on_the_way": 1, "film's_change": {"furthest_move": "O by 2.49 Å", "move_over_0.5_Å": "7 O and 4 Ga", "bonds_broken": "3 In–O and 6 Ga–O", "bonds_made": "2 In–O and 4 Ga–O"}, "saddle": {"its_unstable_mode_moves_most": "O", "moving_O's_metals": "Ga at 1.87 Å (5 O), In at 2.15 Å (5 O)", "atoms_within_3.5_Å_of_the_moving_O_xyz": "O 0.00 0.00 0.00; Ga 1.13 1.40 0.51; In 0.84 -1.47 1.31; Ga -1.71 1.82 -0.53; O -0.35 2.56 0.48; O 2.08 0.22 1.61; Ga -2.50 -0.78 1.00; O -1.13 -1.53 2.08; O -2.76 0.28 -0.58; O 0.54 -2.83 -0.29; O 2.04 2.07 -0.97; O -0.86 2.01 -2.16; In 1.10 -1.96 -2.19; O -0.96 -1.42 -2.70; O 2.85 -0.99 -1.48; Ga -2.57 -0.61 -2.17", "imaginary_wavenumber_cm⁻¹": 99}, "end": {"it_is": "an oxide ion", "its_anions": [{"atom": "O", "its_metals_(and_how_many_O_each_has)": "Ga at 1.84 Å (4 O), In at 2.13 Å (5 O), In at 2.24 Å (5 O)", "Bader_charge_e": -1.31}]}, "end_over_the_start_eV": {"r²SCAN": 1.04, "HSE06": 1.13, "DD-PBE0": 1.18, "HISS": 1.29, "HSE06, relaxed": 1.09}, "barrier_eV": {"r²SCAN": 1.65, "HSE06": 1.86, "DD-PBE0": 1.97, "HISS": 2.22, "HSE06, relaxed": 1.87}, "barrier's_range_across_methods": {"eV": 0.56, "percent_of_their_mean": 29}, "zero-point_change_eV": -0.13, "rates": {"100 °C": {"prefactor_THz": 33000.0, "log10_of_the_rate_per_second": {"r²SCAN": -5.8, "HSE06": -8.6, "DD-PBE0": -10.1, "HISS": -13.4, "HSE06, relaxed": -8.7}, "range_in_decades": 7.6}, "250 °C": {"prefactor_THz": 21000.0, "log10_of_the_rate_per_second": {"r²SCAN": 0.4, "HSE06": -1.6, "DD-PBE0": -2.7, "HISS": -5.1, "HSE06, relaxed": -1.7}, "range_in_decades": 5.4}, "400 °C": {"prefactor_THz": 17000.0, "log10_of_the_rate_per_second": {"r²SCAN": 3.9, "HSE06": 2.3, "DD-PBE0": 1.5, "HISS": -0.4, "HSE06, relaxed": 2.3}, "range_in_decades": 4.2}}, "notes": ["Its prefactor is unusually large, as the modes are much softer at the saddle. The harmonic rate may be too high."]}], "barriers_of_the_other_hops_that_were_found,_in_r²SCAN_at_the_lower_cutoff_eV": [1.74, 1.86]}, {"charge": "0", "start": {"it_is": "a peroxide ion", "bonds": ["O–O at 1.483 Å"], "its_anions": [{"atom": "O", "its_metals_(and_how_many_O_each_has)": "Ga at 2.00 Å (5 O)", "Bader_charge_e": -0.71}, {"atom": "O", "its_metals_(and_how_many_O_each_has)": "Ga at 1.95 Å (5 O), In at 2.33 Å (5 O)", "Bader_charge_e": -0.74}]}, "other_charges'_lowest_forms,_with_electrons_at_the_conduction_edge": {"−1": {"away_Å": 3.4, "over_this_start,_with_that_move_but_no_barrier_eV": {"r²SCAN": -1.35, "HSE06": -1.37, "DD-PBE0": -1.89, "HISS": -1.82, "HSE06, relaxed": -1.42}}, "−2": {"away_Å": 3.4, "over_this_start,_with_that_move_but_no_barrier_eV": {"r²SCAN": -3.17, "HSE06": -3.59, "DD-PBE0": -4.61, "HISS": -4.46, "HSE06, relaxed": -3.64}}}, "search": "49 relaxations at neighbouring places, 36 NEBs and 47 saddles, some of which may be the same", "hops": [{"hop": "the peroxide moves whole", "saddles_on_the_way": 3, "film's_change": {"furthest_move": "O by 3.17 Å", "move_over_0.5_Å": "5 O and 3 Ga", "bonds_broken": "1 In–O and 5 Ga–O", "bonds_made": "1 In–O and 6 Ga–O"}, "saddle": {"its_unstable_mode_moves_most": "O", "bonds": ["O–O at 1.495 Å"], "its_anions": [{"atom": "O", "its_metals_(and_how_many_O_each_has)": "Ga at 1.91 Å (5 O)", "Bader_charge_e": -0.71}, {"atom": "O", "its_metals_(and_how_many_O_each_has)": "Ga at 1.98 Å (5 O), Ga at 2.04 Å (5 O)", "Bader_charge_e": -0.76}], "moving_O's_metals": "Ga at 1.98 Å (5 O), Ga at 2.04 Å (5 O)", "atoms_within_3.5_Å_of_the_moving_O_xyz": "O 0.00 0.00 0.00; O 0.30 -1.21 -0.83; Ga -1.10 -1.25 1.07; Ga -0.26 1.99 -0.32; O -0.64 1.75 1.55; O 0.58 -1.13 2.17; O -2.55 -0.14 0.76; Ga 2.01 -0.79 -1.59; Ga 0.48 0.84 2.67; O -0.46 1.88 -2.15; O 2.49 1.03 -1.55; O 2.96 -1.25 0.04; Ga -2.51 1.68 1.29; Ga 2.35 -1.56 1.71; O -1.53 -2.96 0.41; O -2.14 2.59 -0.31; O 1.09 -0.29 -3.18; O 1.12 3.24 -0.04", "imaginary_wavenumber_cm⁻¹": 79}, "end": {"it_is": "a peroxide ion", "bonds": ["O–O at 1.476 Å"], "its_anions": [{"atom": "O", "its_metals_(and_how_many_O_each_has)": "Ga at 2.02 Å (5 O), Ga at 2.13 Å (5 O)", "Bader_charge_e": -0.67}, {"atom": "O", "its_metals_(and_how_many_O_each_has)": "Ga at 1.98 Å (4 O), Ga at 2.04 Å (5 O)", "Bader_charge_e": -0.76}]}, "end_over_the_start_eV": {"r²SCAN": 0.04, "HSE06": 0.06, "DD-PBE0": 0.06, "HISS": 0.08, "HSE06, relaxed": 0.07}, "barrier_eV": {"r²SCAN": 0.81, "HSE06": 0.85, "DD-PBE0": 0.87, "HISS": 0.92, "HSE06, relaxed": 0.86}, "barrier's_range_across_methods": {"eV": 0.11, "percent_of_their_mean": 13}, "zero-point_change_eV": -0.02, "rates": {"100 °C": {"prefactor_THz": 2.6, "log10_of_the_rate_per_second": {"r²SCAN": 1.5, "HSE06": 0.9, "DD-PBE0": 0.7, "HISS": -0.1, "HSE06, relaxed": 0.8}, "range_in_decades": 1.5}, "250 °C": {"prefactor_THz": 2.3, "log10_of_the_rate_per_second": {"r²SCAN": 4.6, "HSE06": 4.1, "DD-PBE0": 4.0, "HISS": 3.5, "HSE06, relaxed": 4.1}, "range_in_decades": 1.1}, "400 °C": {"prefactor_THz": 2.2, "log10_of_the_rate_per_second": {"r²SCAN": 6.3, "HSE06": 6.0, "DD-PBE0": 5.9, "HISS": 5.4, "HSE06, relaxed": 5.9}, "range_in_decades": 0.8}}}], "barriers_of_the_other_hops_that_were_found,_in_r²SCAN_at_the_lower_cutoff_eV": [1.6, 1.66, 1.93, 2.26, 2.44, 2.52], "notes": ["While its hops were searched, it settled 0.32 eV under the first search's lowest form, in r²SCAN, and they start from there.", "r²SCAN's search also met a minimum 0.31 eV under the start, with the defect 3.1 Å away and 10 of the atoms moved by over 0.5 Å.", "In r²SCAN, HSE06, DD-PBE0, HISS and relaxed HSE06, another charge's lowest form lies under the top of every hop that was found, so it may sooner change its charge in a film that has free electrons. Doing so in place may take more."]}], "note_on_the_runs": "A run of rough relaxations has up to four, with the time of all and the steps of the longest.", "run_times": ["rough r²SCAN relaxations of a search, in our DFT code, 25 runs (181 atoms): 359 to 1,380 s each on 4 vCPUs (AMD EPYC, AMD EPYC 9755, Intel Xeon).", "rough r²SCAN bands, with their saddles and descents, in our DFT code, 50 runs (181 atoms): 183 to 6,835 s each on 4 vCPUs (AMD EPYC, AMD EPYC 9755, Intel Xeon).", "r²SCAN saddle search and single point, in our DFT code, 3 runs (181 atoms): 284 to 334 s each on 8 vCPUs (AMD EPYC 9755).", "single points in HSE06, DD-PBE0, HISS, with the search for lower states, in our DFT code, 6 runs (181 atoms): 39 to 67 s each on one H100.", "HSE06 saddle search and single point, in our DFT code, 3 runs (181 atoms): 26 to 38 s each on one H100.", "r²SCAN relaxation and single point, in our DFT code, 3 runs (181 atoms): 270 to 357 s each on 8 vCPUs (AMD EPYC 9755).", "HSE06 relaxation and single point, in our DFT code, 3 runs (181 atoms): 21 to 29 s each on one H100.", "the whole cell's rough r²SCAN force constants, by finite differences, in our DFT code, 5 runs (181 atoms): 191 to 279 s each on one H100."]}